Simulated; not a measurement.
{"formula": "V5RuGa2", "space_group": "P-4m2", "property": "Bader charges", "method": {"name": "r²SCAN, with Bader's analysis of the density", "program": "our DFT code", "known_error": "In our tests on over 100 crystals, our DFT code's and VASP's mean charges of an element differed by 0.01 e in the median, and by about 0.3 e at most, in perchlorates, where our DFT code's match a calculation with all the electrons."}, "notes": ["Sites are numbered by element in the order of the structure's list, and are given only where an element's atoms differ by 0.05 e or more.", "A Bader charge is not an oxidation state: in a salt it's usually smaller, and in an alloy it also counts how the atoms share the space.", "Our own script averages the atoms' charges, and gives any maximum of the density on a bond between two like atoms of a non-metal or metalloid to those atoms.", "Electrons between the atoms, as in an electride, count as an atom's unless the density has a maximum there."], "caution": "The crystal's structure or ground state is in some doubt; see the notes after the results.", "values": {"mean_charges_e": {"V": 0.57, "Ru": -1.29, "Ga": -0.78}, "charges_of_unlike_sites_e": {"V1": 0.76, "V2": 0.52}, "mean_basin_volumes_Å3": {"V": 11.4, "Ru": 18.7, "Ga": 15.3}}, "structure": {"cell": {"a": 4.712, "c": 4.793}, "sites": [["V", "1a", 0, 0, 0], ["V", "4k", 0.2511, 0.5, 0.2508], ["Ru", "1d", 0, 0, 0.5], ["Ga", "2g", 0, 0.5, 0.7555]], "relaxed_in": "r²SCAN", "starting_structure": "a guess, made by putting other elements into another crystal's structure, and relaxing or resizing it with learned potentials"}, "ground_state": {"method": "r²SCAN", "program": "our DFT code", "energy_above_hull_meV_per_atom": 0, "magnetic_order": "ferromagnetic", "kind_of_order_is_decided_in_this_method": false}, "notes_on_the_results": {"notes": ["The remaining notes are on the crystal's structure and ground state.", "The magnetic order is undecided, since the lowest states are too close to rank with confidence. DFT often gives a metal weak moments that the real one lacks, so this one's may not be real."]}, "run_times": {"this_property": ["Our DFT code, r²SCAN single point with Bader charges (8 atoms, 864 k-points, spin-polarised): 4.8 min on 4 vCPUs (AMD EPYC)."]}}